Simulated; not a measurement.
{"series": "Reactions at a model of an imide bridge (silicon nitride, as SiH3NHSiH3), at its H–N(SiH3)2: oxidative addition", "what_changes": "the molecule", "about": "These values are gathered from the members' own records, and the series may have further members that aren't given here. A pair of members is compared in the methods that have both. The methods disagree on it if two put it in opposite orders, each by more than any stated margin, and it's otherwise too close to tell if one is within that margin. Signs are counted likewise. A percentage is null where the mean size is within the margin. Agreement between methods doesn't show that they're right.", "quantities": [{"quantity": "the reaction's enthalpy at 298 K, in kJ/mol", "methods_and_checks": ["Single points in def2-TZVPD in PySCF, on ωB97X-D3(BJ) structures (or in a few cases ωB97X-V's) that the learned potential OrbMol-v2 proposed, with harmonic thermal terms. Each is one reaction of free molecules in the gas, which was listed by rule, and the pair may react faster in another way. Against measurements on small molecules, ωB97M-V missed three of our five marks. Its reaction enthalpies are off by 7 kJ/mol on average (8%) in 27 cases with no transition metal, which passed, and by 20 (24%) in 14 with one, which missed. Its 16 rates of abstraction are off threefold on average, which passed. Its 12 other rates are off twentyfold, and their changes between like cases by 106%, which missed. The worst are its only two of transition metals: Ti(NMe2)4 with NH3 is ten million times too slow, for no known reason, and Fe(CO)4 with H2, which changes spin, 20,000 times too fast. Its 20 activation energies are off by 7 kJ/mol (42%), which missed. In that order CCSD(T), which lacks that Ti case, is off by 6%, 16%, elevenfold, eightfold and 21%. Four more cases have no calculated rate. Nearly all the rates are of silanes and germanes, and none is of Mo, W, Ru, Rh or Ir, nor of an exchange between centres, a silylation, an addition to an oxo or a transfer of O. The second reactant is a small molecule that stands for one site of a surface, and its other groups only cap the bonds that would go on into the solid. It's free in the gas, so it lacks the solid's stiffness, crowding and neighbouring sites, and a cap that bends round and binds can set a value or a trend. Each molecule is taken as a monomer, though some dimerise, as many of Al's do. No site's model was checked against a measurement on a surface. So a small difference between two sites may be chance."], "members": [{"member": "CoCp(CO) + SiH3NHSiH3 → CoH(N(SiH3)2)Cp(CO) (Cp is cyclopentadienyl, C5H5) (CoCp(CO) as a triplet)", "note": "CoCp(CO) is a fragment of the precursor CoCp(CO)2, and the cost of making it is left out. Its own record has doubts.", "ωB97M-V": 25.8, "PW6B95-D3(BJ)": 34.9, "PBE0-D3(BJ)": 33.3, "r²SCAN-D4": -20.8}, {"member": "Mo(CO)5 + SiH3NHSiH3 → MoH(N(SiH3)2)(CO)5", "note": "Mo(CO)5 is a fragment of the precursor Mo(CO)6, and the cost of making it is left out. Its own record has doubts.", "ωB97M-V": 10.1, "PW6B95-D3(BJ)": 30.1, "PBE0-D3(BJ)": 30.0, "r²SCAN-D4": 28.5}, {"member": "Mo(MeCp)(CO)(NO) + SiH3NHSiH3 → MoH(N(SiH3)2)(MeCp)(CO)(NO) (MeCp is methylcyclopentadienyl, C6H7)", "note": "Mo(MeCp)(CO)(NO) is a fragment of the precursor Mo(MeCp)(CO)2(NO), and the cost of making it is left out. Its own record has doubts.", "ωB97M-V": -90.8, "PW6B95-D3(BJ)": -88.0, "PBE0-D3(BJ)": -90.4, "r²SCAN-D4": -98.8}, {"member": "Mo(cyclo[CH2CHCHCHCHCHCH])(CO)2 + SiH3NHSiH3 → MoH(cyclo[CH2CHCHCHCHCHCH])(N(SiH3)2)(CO)2", "note": "Mo(cyclo[CH2CHCHCHCHCHCH])(CO)2 is a fragment of the precursor Mo(cyclo[CH2CHCHCHCHCHCH])(CO)3, and the cost of making it is left out. Its own record has doubts.", "ωB97M-V": -58.1, "PW6B95-D3(BJ)": -50.3, "PBE0-D3(BJ)": -45.4, "r²SCAN-D4": -49.0}, {"member": "MoCp2 + SiH3NHSiH3 → MoH(N(SiH3)2)Cp2 (Cp is cyclopentadienyl, C5H5) (MoCp2 as a triplet)", "note": "MoCp2 is a fragment of the precursor MoH2Cp2, and the cost of making it is left out. Its own record has doubts.", "ωB97M-V": -97.9, "PW6B95-D3(BJ)": -114.3, "PBE0-D3(BJ)": -104.1, "r²SCAN-D4": -115.2}, {"member": "Ru(C2H5)Cp(CO) + SiH3NHSiH3 → RuH(N(SiH3)2)(C2H5)Cp(CO) (Cp is cyclopentadienyl, C5H5)", "note": "Ru(C2H5)Cp(CO) is a fragment of the precursor Ru(C2H5)Cp(CO)2, and the cost of making it is left out. Its own record has doubts.", "ωB97M-V": 42.6, "PW6B95-D3(BJ)": 44.5, "PBE0-D3(BJ)": 41.7, "r²SCAN-D4": 27.8}, {"member": "Ru(acac)2(CO) + SiH3NHSiH3 → RuH(N(SiH3)2)(acac)2(CO) (acac is acetylacetonate, C5H7O2)", "note": "Ru(acac)2(CO) is a fragment of the precursor Ru(acac)2(CO)2, and the cost of making it is left out. Its own record has doubts.", "ωB97M-V": 91.4, "PW6B95-D3(BJ)": 97.6, "PBE0-D3(BJ)": 90.9, "r²SCAN-D4": 64.4}, {"member": "Ru(chd)(CO)2 + SiH3NHSiH3 → RuH(N(SiH3)2)(chd)(CO)2 (chd is 1,3-cyclohexadiene, C6H8)", "note": "Ru(chd)(CO)2 is a fragment of the precursor Ru(chd)(CO)3, and the cost of making it is left out. In the product the new group has bent back and binds the metal again (Ru–H 1.76 Å, order 0.38), which lowers its enthalpy and entropy. A surface may not allow that, unless it's by a neighbouring group of the site itself. Its own record has other doubts.", "ωB97M-V": -33.1, "PW6B95-D3(BJ)": -19.8, "PBE0-D3(BJ)": -21.5, "r²SCAN-D4": -28.4}, {"member": "Ru(dmbd)(CO)2 + SiH3NHSiH3 → RuH(N(SiH3)2)(dmbd)(CO)2 (dmbd is 2,3-dimethylbutadiene, C6H10)", "note": "Ru(dmbd)(CO)2 is a fragment of the precursor Ru(dmbd)(CO)3, and the cost of making it is left out. In the product the new group has bent back and binds the metal again (Ru–H 1.78 Å, order 0.37), which lowers its enthalpy and entropy. A surface may not allow that, unless it's by a neighbouring group of the site itself. Its own record has other doubts.", "ωB97M-V": -25.8, "PW6B95-D3(BJ)": -17.2, "PBE0-D3(BJ)": -13.1, "r²SCAN-D4": -22.3}, {"member": "Ru(tmm)(CO)2 + SiH3NHSiH3 → RuH(N(SiH3)2)(tmm)(CO)2 (tmm is trimethylenemethane, C4H6)", "note": "Ru(tmm)(CO)2 is a fragment of the precursor Ru(tmm)(CO)3, and the cost of making it is left out. The pair has a bound form at -122 kJ/mol in ωB97M-V, far under both the free reactants and the products. Unless only a cap holds that, the molecule may stay on the site instead, or react in another way. In the product the new H bridges the metal and a ligand's carbon (C–H 1.53 Å, order 0.31), so it's no plain hydride. Its own record has other doubts.", "ωB97M-V": 61.1, "PW6B95-D3(BJ)": 63.7, "PBE0-D3(BJ)": 53.2, "r²SCAN-D4": 43.0}], "agreement": {"margin": 4.0, "all methods": {"on_each_member's_sign": {"agree": 9, "disagree": 1}, "on_each_pair's_order": {"agree": 41, "disagree": 1, "too_close_to_tell": 3}}, "PW6B95-D3(BJ) against ωB97M-V": {"on_each_member's_sign": {"agree": 10, "disagree": 0}, "on_each_pair's_order": {"agree": 44, "disagree": 0, "too_close_to_tell": 1}, "mean_difference": 5.59, "mean_absolute_difference_as_percent_of_the_mean_size": 16.5, "mean_absolute_difference_in_changes_between_members_as_percent_of_their_mean_size": 13.2}, "PBE0-D3(BJ) against ωB97M-V": {"on_each_member's_sign": {"agree": 10, "disagree": 0}, "on_each_pair's_order": {"agree": 44, "disagree": 0, "too_close_to_tell": 1}, "mean_difference": 4.93, "mean_absolute_difference_as_percent_of_the_mean_size": 15.0, "mean_absolute_difference_in_changes_between_members_as_percent_of_their_mean_size": 14.2}, "r²SCAN-D4 against ωB97M-V": {"on_each_member's_sign": {"agree": 9, "disagree": 1}, "on_each_pair's_order": {"agree": 42, "disagree": 1, "too_close_to_tell": 2}, "mean_difference": -9.61, "mean_absolute_difference_as_percent_of_the_mean_size": 31.2, "mean_absolute_difference_in_changes_between_members_as_percent_of_their_mean_size": 29.3}}}, {"quantity": "the enthalpy of the fastest path's highest saddle over the free reactants at 298 K, in kJ/mol", "methods_and_checks": ["Single points in def2-TZVPD in PySCF, on ωB97X-D3(BJ) structures (or in a few cases ωB97X-V's) that the learned potential OrbMol-v2 proposed, with harmonic thermal terms. Each is one reaction of free molecules in the gas, which was listed by rule, and the pair may react faster in another way. Against measurements on small molecules, ωB97M-V missed three of our five marks. Its reaction enthalpies are off by 7 kJ/mol on average (8%) in 27 cases with no transition metal, which passed, and by 20 (24%) in 14 with one, which missed. Its 16 rates of abstraction are off threefold on average, which passed. Its 12 other rates are off twentyfold, and their changes between like cases by 106%, which missed. The worst are its only two of transition metals: Ti(NMe2)4 with NH3 is ten million times too slow, for no known reason, and Fe(CO)4 with H2, which changes spin, 20,000 times too fast. Its 20 activation energies are off by 7 kJ/mol (42%), which missed. In that order CCSD(T), which lacks that Ti case, is off by 6%, 16%, elevenfold, eightfold and 21%. Four more cases have no calculated rate. Nearly all the rates are of silanes and germanes, and none is of Mo, W, Ru, Rh or Ir, nor of an exchange between centres, a silylation, an addition to an oxo or a transfer of O. The second reactant is a small molecule that stands for one site of a surface, and its other groups only cap the bonds that would go on into the solid. It's free in the gas, so it lacks the solid's stiffness, crowding and neighbouring sites, and a cap that bends round and binds can set a value or a trend. Each molecule is taken as a monomer, though some dimerise, as many of Al's do. No site's model was checked against a measurement on a surface. So a small difference between two sites may be chance."], "members": [{"member": "CoCp(CO) + SiH3NHSiH3 → CoH(N(SiH3)2)Cp(CO) (Cp is cyclopentadienyl, C5H5) (CoCp(CO) as a triplet)", "note": "CoCp(CO) is a fragment of the precursor CoCp(CO)2, and the cost of making it is left out. Its own record has doubts.", "ωB97M-V": 79.6, "PW6B95-D3(BJ)": 82.7, "PBE0-D3(BJ)": 77.9, "r²SCAN-D4": 22.5}, {"member": "Mo(CO)5 + SiH3NHSiH3 → MoH(N(SiH3)2)(CO)5", "note": "Mo(CO)5 is a fragment of the precursor Mo(CO)6, and the cost of making it is left out. Its own record has doubts.", "ωB97M-V": 75.5, "PW6B95-D3(BJ)": 85.3, "PBE0-D3(BJ)": 82.4, "r²SCAN-D4": 78.2}, {"member": "Mo(MeCp)(CO)(NO) + SiH3NHSiH3 → MoH(N(SiH3)2)(MeCp)(CO)(NO) (MeCp is methylcyclopentadienyl, C6H7)", "note": "Mo(MeCp)(CO)(NO) is a fragment of the precursor Mo(MeCp)(CO)2(NO), and the cost of making it is left out. Its own record has doubts.", "ωB97M-V": -19.9, "PW6B95-D3(BJ)": -25.1, "PBE0-D3(BJ)": -37.4, "r²SCAN-D4": -44.2}, {"member": "Mo(cyclo[CH2CHCHCHCHCHCH])(CO)2 + SiH3NHSiH3 → MoH(cyclo[CH2CHCHCHCHCHCH])(N(SiH3)2)(CO)2", "note": "Mo(cyclo[CH2CHCHCHCHCHCH])(CO)2 is a fragment of the precursor Mo(cyclo[CH2CHCHCHCHCHCH])(CO)3, and the cost of making it is left out. Its own record has doubts.", "ωB97M-V": -3.9, "PW6B95-D3(BJ)": -3.8, "PBE0-D3(BJ)": -12.9, "r²SCAN-D4": -18.6}, {"member": "MoCp2 + SiH3NHSiH3 → MoH(N(SiH3)2)Cp2 (Cp is cyclopentadienyl, C5H5) (MoCp2 as a triplet)", "note": "MoCp2 is a fragment of the precursor MoH2Cp2, and the cost of making it is left out. Its own record has doubts.", "ωB97M-V": 49.8, "PW6B95-D3(BJ)": 27.9, "PBE0-D3(BJ)": 37.2, "r²SCAN-D4": 32.5}, {"member": "Ru(C2H5)Cp(CO) + SiH3NHSiH3 → RuH(N(SiH3)2)(C2H5)Cp(CO) (Cp is cyclopentadienyl, C5H5)", "note": "Ru(C2H5)Cp(CO) is a fragment of the precursor Ru(C2H5)Cp(CO)2, and the cost of making it is left out. Its own record has doubts.", "ωB97M-V": 67.5, "PW6B95-D3(BJ)": 66.6, "PBE0-D3(BJ)": 60.1, "r²SCAN-D4": 45.4}, {"member": "Ru(acac)2(CO) + SiH3NHSiH3 → RuH(N(SiH3)2)(acac)2(CO) (acac is acetylacetonate, C5H7O2)", "note": "Ru(acac)2(CO) is a fragment of the precursor Ru(acac)2(CO)2, and the cost of making it is left out. Its own record has doubts.", "ωB97M-V": 115.5, "PW6B95-D3(BJ)": 116.5, "PBE0-D3(BJ)": 109.2, "r²SCAN-D4": 80.0}, {"member": "Ru(chd)(CO)2 + SiH3NHSiH3 → RuH(N(SiH3)2)(chd)(CO)2 (chd is 1,3-cyclohexadiene, C6H8)", "note": "Ru(chd)(CO)2 is a fragment of the precursor Ru(chd)(CO)3, and the cost of making it is left out. Its own record has doubts.", "ωB97M-V": 51.4, "PW6B95-D3(BJ)": 63.1, "PBE0-D3(BJ)": 57.4, "r²SCAN-D4": 53.7}, {"member": "Ru(dmbd)(CO)2 + SiH3NHSiH3 → RuH(N(SiH3)2)(dmbd)(CO)2 (dmbd is 2,3-dimethylbutadiene, C6H10)", "note": "Ru(dmbd)(CO)2 is a fragment of the precursor Ru(dmbd)(CO)3, and the cost of making it is left out. Its own record has doubts.", "ωB97M-V": 48.5, "PW6B95-D3(BJ)": 60.2, "PBE0-D3(BJ)": 54.8, "r²SCAN-D4": 51.2}, {"member": "Ru(tmm)(CO)2 + SiH3NHSiH3 → RuH(N(SiH3)2)(tmm)(CO)2 (tmm is trimethylenemethane, C4H6)", "note": "Ru(tmm)(CO)2 is a fragment of the precursor Ru(tmm)(CO)3, and the cost of making it is left out. Its own record has doubts.", "ωB97M-V": 67.6, "PW6B95-D3(BJ)": 73.0, "PBE0-D3(BJ)": 62.2, "r²SCAN-D4": 53.0}], "agreement": {"margin": 4.0, "all methods": {"on_each_member's_sign": {"agree": 9, "disagree": 0, "too_close_to_tell": 1}, "on_each_pair's_order": {"agree": 30, "disagree": 8, "too_close_to_tell": 7}}, "PW6B95-D3(BJ) against ωB97M-V": {"on_each_member's_sign": {"agree": 9, "disagree": 0, "too_close_to_tell": 1}, "on_each_pair's_order": {"agree": 39, "disagree": 0, "too_close_to_tell": 6}, "mean_difference": 1.48, "mean_absolute_difference_as_percent_of_the_mean_size": 12.2, "mean_absolute_difference_in_changes_between_members_as_percent_of_their_mean_size": 24.5}, "PBE0-D3(BJ) against ωB97M-V": {"on_each_member's_sign": {"agree": 9, "disagree": 0, "too_close_to_tell": 1}, "on_each_pair's_order": {"agree": 39, "disagree": 1, "too_close_to_tell": 5}, "mean_difference": -4.07, "mean_absolute_difference_as_percent_of_the_mean_size": 13.7, "mean_absolute_difference_in_changes_between_members_as_percent_of_their_mean_size": 22.2}, "r²SCAN-D4 against ωB97M-V": {"on_each_member's_sign": {"agree": 9, "disagree": 0, "too_close_to_tell": 1}, "on_each_pair's_order": {"agree": 30, "disagree": 8, "too_close_to_tell": 7}, "mean_difference": -17.8, "mean_absolute_difference_as_percent_of_the_mean_size": 33.4, "mean_absolute_difference_in_changes_between_members_as_percent_of_their_mean_size": 48.0}}}]}